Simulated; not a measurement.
{"material": "amorphous Si₇₃Y₂₇ oxynitride with 32% N", "family": "silicate, aluminate and oxynitride glasses", "design": {"Al": 0, "Mg": 0, "Sr": 0, "La": 0, "Y": 27, "Sc": 0, "Ta": 0, "Ti": 0, "nitrogen": 32}, "nominal_atomic_percent": {"Si": 27.99, "Y": 10.35, "O": 41.92, "N": 19.73}, "method": "One small cell of this glass, which a learned potential quenched from the melt. r²SCAN in the DFT code relaxed the atoms without spin, in a cell whose volume the potential had set, and HSE06 was run on the result. A gap lies between a cell's highest filled and lowest empty levels at Γ, so tail and defect states count. The formation energy is from the elements' crystals and O₂ and N₂ molecules, with no correction. The quench is many orders of magnitude faster than any real melt's, and the glass has no hydrogen or pores, so a deposited film may be denser or lighter. This composition may crystallise, unmix or lose nitrogen when it is really melted.", "check_against_measurements": "None of these values has been checked against measurements.", "atoms_in_the_cell": {"N": 16, "O": 34, "Si": 23, "Y": 8}, "shows_crystalline_order": false, "formation_energy_ev_per_atom": -2.473, "r2scan_gap_ev": 3.676, "hse06_gap_ev": 4.578, "relaxation": {"converged": true, "steps": 7, "energy_change_ev": -0.129, "largest_force_left_ev_per_angstrom": 0.019}, "structure_from_the_learned_potential": {"cubic_cell_side_angstrom": 10.171, "positions_angstrom": {"N": [[2.966, 6.077, 5.451], [9.726, 5.907, 2.361], [1.773, 2.794, 9.73], [8.251, 6.214, 7.197], [3.901, 3.625, 5.201], [10.166, 4.434, 8.015], [0.534, 8.596, 1.544], [3.27, 0.837, 5.625], [1.853, 6.273, 0.702], [2.146, 0.082, 0.199], [9.749, 0.596, 9.65], [3.467, 4.31, 1.982], [4.298, 2.119, 0.712], [7.033, 0.665, 8.371], [4.277, 9.27, 8.664], [1.939, 0.111, 3.215]], "O": [[4.188, 6.748, 9.633], [7.957, 6.157, 4.477], [3.419, 8.629, 1.692], [5.816, 2.826, 2.86], [6.908, 8.887, 3.14], [0.21, 5.145, 4.922], [9.765, 0.884, 2.094], [7.923, 3.587, 6.511], [0.489, 2.029, 4.437], [5.786, 8.247, 0.784], [4.56, 0.585, 3.143], [7.621, 4.03, 9.089], [6.43, 7.745, 8.446], [6.965, 8.194, 5.681], [6.726, 0.553, 5.097], [8.2, 9.129, 0.866], [9.052, 9.789, 4.642], [4.714, 2.129, 7.44], [3.648, 8.617, 4.46], [2.12, 2.951, 7.052], [1.764, 0.337, 8.031], [1.984, 7.859, 8.587], [5.004, 5.445, 3.668], [8.558, 3.767, 3.451], [9.382, 1.01, 6.984], [6.031, 5.07, 1.4], [1.69, 2.576, 2.203], [1.265, 8.118, 5.563], [8.875, 8.754, 8.051], [1.961, 6.894, 3.195], [8.465, 6.693, 9.831], [6.406, 0.681, 1.367], [2.385, 5.248, 8.368], [5.738, 5.817, 6.075]], "Si": [[8.656, 0.267, 8.268], [2.059, 9.412, 1.679], [8.043, 7.399, 8.469], [5.179, 1.543, 2.023], [8.503, 4.463, 7.731], [5.122, 4.245, 2.486], [2.529, 6.507, 9.421], [0.811, 6.899, 1.853], [2.485, 7.476, 4.682], [4.436, 5.227, 5.261], [2.863, 2.991, 1.011], [1.502, 3.794, 8.335], [5.183, 8.085, 9.408], [1.189, 1.147, 9.448], [0.848, 1.399, 2.982], [9.147, 5.235, 3.812], [7.509, 9.36, 4.6], [6.79, 9.281, 1.583], [2.644, 9.389, 8.93], [3.536, 2.412, 6.308], [3.421, 0.072, 4.142], [9.626, 9.837, 0.96], [7.191, 6.542, 5.844]], "Y": [[2.01, 4.226, 3.97], [0.761, 6.252, 6.773], [0.838, 0.128, 5.849], [8.163, 5.046, 0.897], [5.472, 0.006, 6.908], [6.02, 2.378, 9.169], [4.022, 6.655, 1.808], [8.382, 2.143, 5.057]]}}, "structure_relaxed_by_dft": {"cubic_cell_side_angstrom": 10.171, "positions_angstrom": {"N": [[2.982, 6.069, 5.411], [9.711, 5.924, 2.343], [1.764, 2.807, 9.736], [8.254, 6.207, 7.2], [3.952, 3.614, 5.232], [10.146, 4.407, 7.985], [0.559, 8.598, 1.487], [3.193, 0.874, 5.608], [1.89, 6.275, 0.736], [2.165, 0.105, 0.21], [9.755, 0.585, 9.63], [3.471, 4.286, 2.016], [4.281, 2.091, 0.721], [7.037, 0.675, 8.381], [4.284, 9.265, 8.672], [1.933, 0.093, 3.196]], "O": [[4.184, 6.74, 9.643], [7.956, 6.141, 4.474], [3.441, 8.62, 1.687], [5.834, 2.824, 2.843], [6.895, 8.866, 3.138], [0.213, 5.146, 4.904], [9.787, 0.885, 2.062], [7.884, 3.605, 6.492], [0.456, 2.01, 4.424], [5.803, 8.232, 0.779], [4.562, 0.601, 3.179], [7.627, 4.01, 9.093], [6.437, 7.757, 8.453], [6.976, 8.189, 5.678], [6.747, 0.527, 5.106], [8.201, 9.145, 0.876], [9.066, 9.736, 4.608], [4.696, 2.08, 7.452], [3.644, 8.642, 4.485], [2.132, 2.985, 7.067], [1.777, 0.347, 8.032], [1.978, 7.883, 8.633], [5.036, 5.432, 3.674], [8.546, 3.793, 3.424], [9.375, 1.019, 6.981], [6.025, 5.067, 1.394], [1.692, 2.572, 2.223], [1.263, 8.109, 5.585], [8.854, 8.766, 8.032], [1.941, 6.943, 3.202], [8.513, 6.712, 9.816], [6.399, 0.677, 1.387], [2.347, 5.28, 8.368], [5.747, 5.832, 6.087]], "Si": [[8.658, 0.279, 8.264], [2.082, 9.406, 1.672], [8.05, 7.404, 8.465], [5.168, 1.54, 2.033], [8.48, 4.446, 7.726], [5.137, 4.249, 2.488], [2.52, 6.528, 9.434], [0.806, 6.917, 1.862], [2.48, 7.498, 4.685], [4.462, 5.222, 5.261], [2.862, 2.979, 1.031], [1.485, 3.806, 8.345], [5.177, 8.076, 9.412], [1.201, 1.153, 9.45], [0.847, 1.386, 2.981], [9.156, 5.247, 3.795], [7.518, 9.346, 4.589], [6.785, 9.277, 1.583], [2.655, 9.411, 8.944], [3.532, 2.404, 6.325], [3.391, 0.091, 4.146], [9.643, 9.826, 0.946], [7.203, 6.536, 5.839]], "Y": [[2.046, 4.2, 3.993], [0.747, 6.231, 6.753], [0.785, 0.111, 5.84], [8.149, 5.067, 0.883], [5.52, 10.153, 6.925], [5.996, 2.371, 9.166], [4.002, 6.635, 1.815], [8.339, 2.181, 5.033]]}}, "run_times": ["a learned potential's quench at 7 K/ps in LAMMPS, 4 melts to a run, 4 runs (399 atoms): 4,388 to 5,179 s each on 4 vCPUs (AMD EPYC).", "a learned potential's quench of 6 small cells in LAMMPS (81 atoms): 255 s on 4 vCPUs (AMD EPYC).", "r²SCAN relaxation, 6 runs (78 to 81 atoms): 38 to 63 s each on 16 vCPUs (AMD EPYC, Intel Xeon).", "r²SCAN single point, 6 runs (78 to 81 atoms): 6 to 14 s each on 16 vCPUs (AMD EPYC, Intel Xeon).", "HSE06 single point, 6 runs (78 to 81 atoms): 14 to 34 s each on 16 vCPUs (Intel Xeon)."]}